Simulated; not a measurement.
{"material": "amorphous Si₆₆Al₃₄ oxynitride with 7% N", "family": "silicate, aluminate and oxynitride glasses", "design": {"Al": 34, "Mg": 0, "Sr": 0, "La": 0, "Y": 0, "Sc": 0, "Ta": 0, "Ti": 0, "nitrogen": 7}, "nominal_atomic_percent": {"Si": 23.84, "Al": 12.28, "O": 59.4, "N": 4.47}, "method": "One small cell of this glass, which a learned potential quenched from the melt. r²SCAN in the DFT code relaxed the atoms without spin, in a cell whose volume the potential had set, and HSE06 was run on the result. A gap lies between a cell's highest filled and lowest empty levels at Γ, so tail and defect states count. The formation energy is from the elements' crystals and O₂ and N₂ molecules, with no correction. The quench is many orders of magnitude faster than any real melt's, and the glass has no hydrogen or pores, so a deposited film may be denser or lighter. This composition may crystallise, unmix or lose nitrogen when it is really melted.", "check_against_measurements": "None of these values has been checked against measurements.", "atoms_in_the_cell": {"Al": 10, "N": 4, "O": 47, "Si": 19}, "shows_crystalline_order": false, "formation_energy_ev_per_atom": -2.76, "r2scan_gap_ev": 3.02, "hse06_gap_ev": 3.962, "relaxation": {"converged": true, "steps": 9, "energy_change_ev": -0.095, "largest_force_left_ev_per_angstrom": 0.028}, "structure_from_the_learned_potential": {"cubic_cell_side_angstrom": 10.303, "positions_angstrom": {"Al": [[5.534, 5.285, 6.454], [9.327, 9.248, 5.382], [6.451, 0.93, 9.694], [3.297, 8.922, 3.493], [1.041, 7.787, 5.842], [10.226, 0.056, 7.771], [3.13, 4.066, 8.253], [2.388, 1.007, 8.612], [0.712, 3.358, 7.346], [7.555, 7.251, 5.904]], "N": [[4.73, 4.867, 8.121], [4.82, 9.23, 4.495], [5.704, 6.873, 5.636], [9.304, 9.318, 9.07]], "O": [[9.152, 3.722, 7.914], [3.511, 7.861, 2.102], [10.091, 3.813, 5.652], [2.768, 7.925, 5.062], [8.591, 8.221, 2.264], [7.572, 8.964, 4.893], [4.939, 6.214, 0.247], [2.498, 0.111, 3.086], [3.324, 2.274, 4.388], [0.08, 9.159, 3.938], [7.902, 2.976, 2.432], [1.417, 4.653, 8.609], [7.7, 7.48, 10.187], [7.071, 4.816, 9.382], [3.909, 0.298, 8.227], [6.711, 0.699, 3.322], [4.905, 3.764, 0.331], [6.344, 9.519, 8.973], [1.965, 4.531, 4.423], [7.06, 1.685, 8.249], [9.484, 5.972, 8.794], [7.534, 7.762, 7.564], [3.022, 2.349, 1.719], [9.221, 4.128, 0.399], [4.235, 8.579, 9.991], [6.241, 0.585, 5.943], [0.449, 9.128, 1.219], [6.053, 7.883, 1.77], [1.389, 10.007, 9.199], [7.776, 5.724, 1.911], [0.582, 9.381, 6.463], [1.08, 7.381, 9.652], [0.862, 1.654, 7.792], [7.555, 5.223, 6.254], [1.311, 6.628, 7.097], [7.504, 1.037, 0.707], [0.954, 2.342, 3.483], [9.189, 0.576, 2.53], [4.587, 4.29, 5.399], [7.743, 2.652, 5.895], [8.814, 0.395, 6.599], [4.344, 8.319, 7.294], [9.424, 7.432, 5.626], [9.866, 4.555, 3.044], [2.975, 2.581, 9.352], [4.914, 1.175, 0.174], [2.457, 3.424, 6.695]], "Si": [[4.475, 8.015, 5.662], [4.65, 9.226, 8.576], [0.436, 8.886, 9.927], [8.654, 4.338, 1.946], [0.778, 6.23, 8.539], [9.753, 9.351, 2.48], [2.457, 1.695, 3.13], [3.987, 2.439, 0.416], [0.551, 3.801, 4.062], [4.626, 7.641, 0.976], [7.537, 7.304, 1.488], [7.42, 1.293, 6.748], [6.298, 10.0, 4.56], [8.659, 4.679, 9.28], [8.517, 3.954, 6.347], [3.166, 3.658, 5.182], [7.817, 8.497, 8.921], [7.78, 1.331, 2.243], [5.445, 4.971, 9.644]]}}, "structure_relaxed_by_dft": {"cubic_cell_side_angstrom": 10.303, "positions_angstrom": {"Al": [[5.517, 5.306, 6.436], [9.312, 9.252, 5.387], [6.453, 0.913, 9.728], [3.312, 8.927, 3.474], [1.034, 7.804, 5.794], [10.219, 0.039, 7.779], [3.147, 4.06, 8.252], [2.391, 1.009, 8.624], [0.712, 3.372, 7.354], [7.545, 7.26, 5.889]], "N": [[4.732, 4.885, 8.117], [4.818, 9.252, 4.479], [5.705, 6.878, 5.599], [9.301, 9.292, 9.059]], "O": [[9.168, 3.718, 7.918], [3.505, 7.858, 2.089], [10.091, 3.792, 5.656], [2.781, 7.917, 5.035], [8.588, 8.194, 2.282], [7.571, 9.003, 4.885], [4.974, 6.215, 0.26], [2.49, 0.111, 3.052], [3.318, 2.255, 4.383], [0.11, 9.085, 3.953], [7.935, 2.959, 2.431], [1.427, 4.669, 8.598], [7.712, 7.465, 10.192], [7.08, 4.829, 9.37], [3.919, 0.314, 8.247], [6.68, 0.738, 3.323], [4.936, 3.754, 0.315], [6.348, 9.522, 8.982], [1.956, 4.514, 4.431], [7.046, 1.694, 8.281], [9.497, 5.984, 8.771], [7.508, 7.76, 7.562], [3.03, 2.367, 1.724], [9.216, 4.147, 0.403], [4.228, 8.561, 9.977], [6.225, 0.595, 5.963], [0.434, 9.121, 1.226], [6.053, 7.921, 1.764], [1.374, 10.014, 9.197], [7.753, 5.711, 1.911], [0.57, 9.381, 6.453], [1.098, 7.397, 9.622], [0.864, 1.663, 7.793], [7.56, 5.217, 6.255], [1.295, 6.634, 7.054], [7.542, 1.007, 0.722], [0.946, 2.345, 3.448], [9.168, 0.525, 2.613], [4.57, 4.298, 5.386], [7.732, 2.651, 5.924], [8.797, 0.389, 6.63], [4.344, 8.338, 7.269], [9.4, 7.441, 5.63], [9.856, 4.571, 3.054], [2.994, 2.58, 9.365], [4.928, 1.168, 0.238], [2.461, 3.417, 6.701]], "Si": [[4.486, 8.035, 5.639], [4.656, 9.221, 8.568], [0.429, 8.886, 9.932], [8.643, 4.338, 1.948], [0.784, 6.259, 8.506], [9.752, 9.309, 2.505], [2.458, 1.687, 3.118], [4.011, 2.439, 0.434], [0.553, 3.796, 4.047], [4.633, 7.645, 0.976], [7.521, 7.304, 1.49], [7.407, 1.288, 6.777], [6.291, 10.031, 4.563], [8.669, 4.702, 9.279], [8.518, 3.949, 6.356], [3.167, 3.647, 5.179], [7.807, 8.48, 8.921], [7.787, 1.307, 2.261], [5.449, 4.975, 9.643]]}}, "run_times": ["a learned potential's quench at 7 K/ps in LAMMPS, 4 melts to a run, 4 runs (399 to 401 atoms): 3,294 to 3,884 s each on 4 vCPUs (AMD EPYC).", "a learned potential's quench of 6 small cells in LAMMPS (80 atoms): 211 s on 4 vCPUs (AMD EPYC).", "r²SCAN relaxation, 6 runs (78 to 80 atoms): 16 to 44 s each on 16 vCPUs (AMD EPYC, Intel Xeon).", "r²SCAN single point, 6 runs (78 to 80 atoms): 7 to 13 s each on 16 vCPUs (AMD EPYC, Intel Xeon).", "HSE06 single point, 6 runs (78 to 80 atoms): 12 to 37 s each on 16 vCPUs (AMD EPYC, Intel Xeon)."]}